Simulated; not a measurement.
{"material": "amorphous Si₆₉Al₁₇Ta₁₄ oxynitride with 33% N", "family": "silicate, aluminate and oxynitride glasses", "design": {"Al": 17, "Mg": 0, "Sr": 0, "La": 0, "Y": 0, "Sc": 0, "Ta": 14, "Ti": 0, "nitrogen": 33}, "nominal_atomic_percent": {"Si": 25.52, "Al": 6.29, "Ta": 5.18, "O": 42.22, "N": 20.8}, "method": "One small cell of this glass, which a learned potential quenched from the melt. r²SCAN in the DFT code relaxed the atoms without spin, in a cell whose volume the potential had set, and HSE06 was run on the result. A gap lies between a cell's highest filled and lowest empty levels at Γ, so tail and defect states count. The formation energy is from the elements' crystals and O₂ and N₂ molecules, with no correction. The quench is many orders of magnitude faster than any real melt's, and the glass has no hydrogen or pores, so a deposited film may be denser or lighter. This composition may crystallise, unmix or lose nitrogen when it is really melted.", "check_against_measurements": "None of these values has been checked against measurements.", "atoms_in_the_cell": {"Al": 5, "N": 17, "O": 34, "Si": 21, "Ta": 4}, "shows_crystalline_order": false, "formation_energy_ev_per_atom": -2.204, "r2scan_gap_ev": 2.058, "hse06_gap_ev": 3.008, "relaxation": {"converged": true, "steps": 8, "energy_change_ev": -0.215, "largest_force_left_ev_per_angstrom": 0.042}, "structure_from_the_learned_potential": {"cubic_cell_side_angstrom": 10.23, "positions_angstrom": {"Al": [[8.813, 9.953, 4.351], [9.73, 1.28, 9.528], [5.611, 9.406, 1.871], [4.258, 10.132, 4.581], [7.504, 6.744, 7.851]], "N": [[6.848, 0.502, 1.963], [8.555, 10.126, 10.061], [3.446, 0.802, 9.476], [0.985, 2.141, 6.51], [1.953, 7.78, 5.923], [6.95, 6.221, 6.055], [3.567, 4.446, 2.461], [10.047, 4.704, 2.524], [7.596, 3.331, 9.943], [8.754, 4.146, 5.004], [0.039, 9.942, 5.58], [4.419, 9.353, 6.22], [8.438, 5.147, 7.811], [4.806, 4.581, 5.113], [9.604, 1.797, 1.175], [0.863, 0.309, 8.599], [3.186, 8.755, 8.392]], "O": [[5.678, 8.1, 0.821], [8.21, 8.322, 7.941], [6.139, 6.682, 8.895], [2.474, 0.324, 4.928], [0.212, 7.297, 1.519], [3.132, 2.833, 4.826], [5.554, 7.103, 4.26], [1.382, 8.847, 3.369], [4.48, 1.807, 7.099], [5.407, 1.385, 4.39], [4.619, 3.072, 0.005], [1.22, 4.993, 6.982], [7.679, 8.684, 4.746], [2.312, 5.343, 4.692], [4.223, 6.675, 6.684], [4.027, 6.045, 0.163], [6.552, 3.009, 2.677], [6.783, 3.384, 6.612], [1.826, 9.219, 0.654], [6.373, 10.181, 8.398], [7.948, 1.261, 4.368], [4.384, 9.582, 2.999], [6.332, 5.522, 1.033], [2.74, 7.113, 2.097], [2.482, 3.291, 8.592], [9.242, 9.782, 2.651], [0.01, 6.375, 4.855], [9.413, 5.38, 10.187], [10.071, 3.144, 8.736], [8.092, 6.363, 3.485], [8.82, 0.761, 7.673], [0.976, 2.097, 3.65], [1.627, 5.187, 0.706], [2.091, 2.497, 0.852]], "Si": [[8.537, 0.348, 1.442], [1.352, 6.108, 5.72], [5.538, 6.663, 0.136], [3.158, 2.441, 9.831], [2.201, 9.796, 9.373], [7.203, 7.192, 4.541], [7.97, 9.779, 8.551], [3.422, 4.379, 4.077], [1.789, 1.874, 5.03], [5.263, 6.146, 5.575], [1.539, 8.185, 1.897], [0.148, 5.725, 1.181], [1.379, 9.12, 4.953], [3.06, 5.65, 1.419], [6.777, 1.52, 3.319], [7.891, 4.612, 6.301], [8.786, 4.255, 9.178], [9.285, 5.309, 3.985], [3.401, 8.087, 6.836], [0.159, 0.62, 7.046], [1.162, 3.468, 7.653]], "Ta": [[5.26, 2.807, 5.757], [0.639, 2.904, 1.993], [4.571, 0.06, 7.97], [6.217, 3.657, 0.881]]}}, "structure_relaxed_by_dft": {"cubic_cell_side_angstrom": 10.23, "positions_angstrom": {"Al": [[8.82, 9.948, 4.331], [9.772, 1.27, 9.559], [5.578, 9.459, 1.827], [4.312, 10.106, 4.585], [7.486, 6.762, 7.86]], "N": [[6.833, 0.53, 1.95], [8.586, 10.141, 10.051], [3.466, 0.775, 9.496], [0.983, 2.129, 6.502], [1.961, 7.782, 5.919], [6.963, 6.207, 6.06], [3.664, 4.476, 2.446], [10.055, 4.67, 2.567], [7.572, 3.343, 10.008], [8.797, 4.12, 5.076], [0.046, 9.932, 5.569], [4.455, 9.335, 6.224], [8.387, 5.138, 7.864], [4.801, 4.583, 5.117], [9.623, 1.791, 1.204], [0.87, 0.288, 8.592], [3.216, 8.792, 8.371]], "O": [[5.642, 8.142, 0.791], [8.223, 8.331, 7.92], [6.095, 6.73, 8.867], [2.497, 0.309, 4.928], [0.207, 7.289, 1.51], [3.122, 2.831, 4.782], [5.561, 7.106, 4.277], [1.363, 8.835, 3.364], [4.407, 1.828, 7.092], [5.443, 1.39, 4.407], [4.616, 3.094, 10.194], [1.207, 4.977, 6.958], [7.671, 8.687, 4.734], [2.309, 5.36, 4.656], [4.214, 6.669, 6.683], [3.993, 6.071, 0.14], [6.573, 3.06, 2.717], [6.746, 3.387, 6.578], [1.818, 9.204, 0.644], [6.389, 10.179, 8.428], [7.992, 1.273, 4.321], [4.374, 9.586, 2.991], [6.312, 5.557, 1.003], [2.718, 7.099, 2.095], [2.455, 3.256, 8.59], [9.218, 9.75, 2.625], [10.226, 6.371, 4.86], [9.403, 5.364, 0.005], [10.059, 3.164, 8.738], [8.075, 6.312, 3.51], [8.826, 0.771, 7.65], [0.946, 2.082, 3.653], [1.614, 5.114, 0.777], [2.113, 2.448, 0.838]], "Si": [[8.523, 0.346, 1.436], [1.344, 6.108, 5.7], [5.501, 6.694, 0.109], [3.178, 2.427, 9.823], [2.215, 9.791, 9.375], [7.209, 7.189, 4.546], [7.989, 9.78, 8.544], [3.433, 4.394, 4.057], [1.792, 1.861, 5.019], [5.279, 6.15, 5.589], [1.532, 8.176, 1.884], [0.142, 5.705, 1.233], [1.384, 9.116, 4.941], [3.067, 5.652, 1.419], [6.806, 1.562, 3.304], [7.903, 4.628, 6.327], [8.763, 4.258, 9.227], [9.273, 5.262, 4.005], [3.411, 8.093, 6.83], [0.159, 0.607, 7.043], [1.147, 3.466, 7.641]], "Ta": [[5.24, 2.812, 5.758], [0.681, 2.899, 1.992], [4.595, 0.088, 7.96], [6.174, 3.702, 0.918]]}}, "run_times": ["a learned potential's quench at 7 K/ps in LAMMPS, 4 melts to a run, 4 runs (400 to 403 atoms): 4,196 to 5,035 s each on 4 vCPUs (AMD EPYC).", "a learned potential's quench of 6 small cells in LAMMPS (81 atoms): 268 s on 4 vCPUs (AMD EPYC).", "r²SCAN relaxation, 6 runs (79 to 81 atoms): 25 to 74 s each on 16 vCPUs (AMD EPYC, Intel Xeon).", "r²SCAN single point, 6 runs (79 to 81 atoms): 6 to 22 s each on 16 vCPUs (AMD EPYC, Intel Xeon).", "HSE06 single point, 6 runs (79 to 81 atoms): 12 to 32 s each on 16 vCPUs (AMD EPYC, Intel Xeon)."]}